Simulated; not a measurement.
{"material": "Pm-3m NiAl(110) on P6₃/mmc MoS₂(0001)", "family": "metals on semiconductors and insulators", "design": {"substrate": "MoS2", "film": "NiAl", "fit": 1}, "method": "One abrupt interface between two stoichiometric slabs in vacuum, at 0 K, with the film strained to the substrate. Indices are on the axes of each space group's standard setting. Each crystal was relaxed beforehand in r²SCAN+rVV10 in VASP. The learned potential PET-MAD ranked its faces and endings, and with D3 chose the arrangement, and but for magnetic metals and some other magnets set the film's thinning and inner displacements and each slab's far face, which DFT holds as they are. r²SCAN+rVV10 in our DFT code (PAW, 480 eV, dipole correction) relaxed up to 6 Å on each side of the interface, and the same atoms of each slab alone, for up to three pairs of endings. The values are those of the pair with the highest work of separation less the cost of its two cuts, which is the potential's less what the bare slabs gain in DFT. Band edges are those of the unstrained bulk crystals in HSE06, plus any spin–orbit shift from r²SCAN in VASP, lined up by the atoms' potentials in each slab's middle, and followed to the interface along any field there.", "check_against_measurements": {"summary": "The barriers were compared with published measurements on 249 pairs, whatever face was measured and with a pair's two barriers related by its measured gap, and were 0.45 eV off for electrons and 0.53 for holes (root mean square), with the largest misses on wide gaps. Their differences between two substrates under one metal beat predicting none, though for electrons only narrowly without the gaps of over 5 eV, but those between two metals on one substrate didn't: they were 0.44 eV off against 0.38, though 70% of those measured at 0.2 eV or more had the right sign. The works were compared with those of 62 pairs, mostly from liquid drops on ceramics or glass and then raised by 28% (the median by which the solid metals' calculated surface energies exceed their liquids' measured surface tensions), and were 0.76 J/m² too high on average, most of all on nitrides, SiC and diamond, and their differences were worse than predicting none (1.04 against 0.54 J/m²). The dipole is unchecked. Where two metals' barriers were calculated to differ by 0.65 eV or more, the measured difference was typically a third of that, so a ranking of metals is the calculation's, and may not hold in real contacts. The 25 electron barriers that were calculated at 0.6 eV or less, with 1.5 eV or more for holes, were 0.5 eV too low on average. About a fifth of the library was added after this comparison: most of its magnets, ordered alloys and semimetals, every crystal of over 24 atoms, and those with Pr, Nd or a noble gas. Eleven electron barriers with those metals, seven of them Cr's, were then 0.77 eV off, or 0.43 without Cr on BN, which was 2.2 eV too low. Three more were stopped unfinished.", "properties": {"electron barrier": {"bar": "missed, with an error in a change of substrate of 0.63 eV, against a bar of 0.40 and 1.31 for predicting no change", "least_change_taken_as_resolved": "0.65 eV"}, "hole barrier": {"bar": "missed, with an error in a change of substrate of 0.80 eV, against a bar of 0.40 and 1.71 for predicting no change", "least_change_taken_as_resolved": "0.8 eV"}}, "failed": {"a barrier's change between two metals on one substrate": "an error of 0.44 eV, against a bar of 0.40 and 0.38 for predicting no change", "work of separation": "an error in a change of 1.04 J/m², against a bar of 0.45 and 0.54 for predicting no change"}}, "known_limit": "Against measurements of liquid metals on crystals with a gap, this method's works of separation did worse than predicting no change. They are those of ideal, clean faces, and can be many times the measured ones, above all on diamond, SiC and nitrides.", "warnings": ["Nothing tests how far the two crystals would react in time, or whether this interface could be grown. Other faces, endings or oxygen contents can give very different values."], "substrate": {"formula": "MoS2", "space_group": "P6_3/mmc", "lattice_lengths_A": [3.175, 3.175, 12.402], "face": "(0001)", "cells_in_the_ending": 1, "outer_planes_before_relaxing": "S, Mo at 1.6 Å", "on_the_relaxed_bare_face": "each element's outermost atom lies at a depth of 0.0 Å for S and 1.6 Å for Mo", "hse06_gap_eV": 1.45, "r2scan_rvv10_gap_without_spin_orbit_coupling_eV": 1.01, "spin_orbit_coupling_included": true, "bare_ionisation_energy_eV": 5.73, "bare_electron_affinity_eV": 4.29}, "film": {"formula": "NiAl", "space_group": "Pm-3m", "lattice_lengths_A": [2.857, 2.857, 2.857], "face": "(110)", "cells_in_the_ending": 1, "outer_planes_before_relaxing": "NiAl, NiAl at 2.0 Å", "on_the_relaxed_bare_face": "each element's outermost atom lies at a depth of 0.0 Å for Al and 0.2 Å for Ni", "note": "The lattice lengths are the unstrained crystal's, and the bare levels the strained film's.", "bare_work_function_eV": 4.84}, "fit": "4 cells of NiAl(110) on 5 of MoS₂(0001), with [001] along [1-100], in 43.6 Å² and 108 atoms; the film is strained by −1.8% and −3.8% in the plane and +2.0% along its normal", "values": {"electron_barrier_eV": 0.63, "hole_barrier_eV": 0.82, "work_of_separation_J_per_m2": 0.48, "shortest_distance_across_A": 2.23, "interface_dipole_eV": -0.08}, "standard_errors": {}, "definitions": {"electron_barrier_eV": "The substrate's conduction edge less the Fermi level.", "hole_barrier_eV": "The Fermi level less the substrate's valence edge.", "work_of_separation_J_per_m2": "The energy to part the interface into two relaxed slabs, with the film still strained.", "shortest_distance_across_A": "The shortest distance between an atom of the substrate and one of the film.", "interface_dipole_eV": "How far joining raises the film's levels against the substrate's, from where a common vacuum level puts them."}, "search": ["the learned potential PET-MAD, with D3's dispersion, relaxed 32 placings, and has a work of separation of 0.72 J/m² for this one", "MoS₂ ends, before relaxing and in one cell of its face, in S, Mo at 1.6 Å", "NiAl ends, before relaxing and in one cell of its face, in NiAl, NiAl at 2.0 Å"], "other_endings": [], "bonding": "shortest distance across 2.23 Å (Ni–S, the film's atom first); contacts within 1.17 times their covalent radii and 0.7 Å of both atoms' shortest: Ni–S 6.9 per nm² at 2.23–2.29 Å", "structure": {"cell_A": [[0.0, 5.499, 0.0], [-7.937, -2.749, 0.0], [0.0, 0.0, 48.0]], "symbols": "S Mo S S Mo S S Mo S S Mo S S Mo S S Mo S S Mo S S Mo S S Mo S S Mo S S Mo S S Mo S S Mo S S Mo S S Mo S S Mo S S Mo S S Mo S S Mo S S Mo S Ni Al Ni Al Ni Al Ni Al Ni Al Ni Al Ni Al Ni Al Ni Al Ni Al Ni Al Ni Al Ni Al Ni Al Ni Al Ni Al Ni Al Ni Al Ni Al Ni Al Ni Al Ni Al Ni Al Ni Al", "substrate_atoms": 60, "positions_from_the_learned_potential_A": [[-4.76, 0.92, 6.85], [-6.35, 1.83, 8.41], [-4.76, 0.92, 9.96], [-6.35, 1.83, 13.01], [-4.76, 0.92, 14.57], [-6.35, 1.83, 16.12], [-4.76, 0.92, 19.21], [-6.35, 1.83, 20.77], [-4.76, 0.92, 22.32], [-6.34, 1.83, 25.3], [-4.77, 0.93, 26.88], [-6.4, 1.86, 28.46], [-1.59, 0.92, 6.85], [-3.18, 1.83, 8.41], [-1.59, 0.92, 9.96], [-3.17, 1.83, 13.01], [-1.59, 0.92, 14.57], [-3.17, 1.83, 16.12], [-1.59, 0.92, 19.21], [-3.17, 1.83, 20.77], [-1.59, 0.92, 22.32], [-3.17, 1.82, 25.31], [-1.57, 0.93, 26.88], [-3.17, 1.85, 28.48], [-3.18, 3.67, 6.85], [-4.76, -0.92, 8.41], [-3.18, 3.67, 9.96], [-4.76, -0.92, 13.01], [-3.17, 3.67, 14.57], [-4.76, -0.92, 16.12], [-3.17, 3.67, 19.21], [-4.76, -0.92, 20.77], [-3.17, 3.67, 22.32], [-4.76, -0.9, 25.3], [-3.17, 3.65, 26.85], [-4.74, -0.94, 28.39], [-6.35, -1.83, 6.85], [-0.0, 1.83, 8.41], [-6.35, -1.83, 9.96], [-0.0, 1.83, 13.01], [-6.35, -1.83, 14.57], [-0.0, 1.83, 16.12], [-6.35, -1.83, 19.21], [-0.0, 1.83, 20.77], [-6.35, -1.83, 22.32], [-7.94, -0.92, 25.3], [-6.35, -1.84, 26.85], [-7.87, -0.89, 28.46], [-0.0, 3.67, 6.85], [-1.59, 4.58, 8.41], [-0.0, 3.67, 9.96], [-1.59, 4.58, 13.01], [-0.0, 3.67, 14.57], [-1.59, 4.58, 16.12], [-0.0, 3.67, 19.21], [-1.59, 4.58, 20.77], [-0.0, 3.67, 22.32], [-1.58, 4.59, 25.3], [-7.93, 0.91, 26.85], [-1.59, 4.56, 28.39], [-5.13, -0.76, 40.98], [-7.12, -2.14, 41.15], [-7.12, -0.76, 38.97], [-5.13, 3.36, 39.01], [-5.13, -0.76, 36.96], [-7.12, -2.14, 36.95], [-7.11, -0.76, 34.88], [-5.14, 3.36, 34.92], [-5.13, -0.77, 32.91], [-7.12, -2.14, 32.8], [-7.21, -0.76, 30.72], [-5.12, 3.39, 30.83], [-1.17, 4.74, 40.98], [-3.15, 3.36, 41.15], [-3.15, -0.76, 38.97], [-1.17, 3.36, 39.01], [-1.17, 4.74, 36.96], [-3.15, 3.36, 36.95], [-3.15, -0.76, 34.92], [-1.16, 3.36, 34.92], [-1.16, 4.73, 32.92], [-3.15, 3.35, 32.84], [-3.15, -0.74, 30.94], [-1.18, 3.39, 30.83], [-5.13, 1.99, 40.98], [-7.12, 0.61, 41.15], [-7.12, 1.99, 38.97], [-5.13, 0.61, 39.01], [-5.13, 1.99, 36.96], [-7.12, 0.61, 36.95], [-7.13, 1.99, 34.88], [-5.14, 0.62, 34.92], [-5.14, 1.99, 32.88], [-7.12, 0.61, 32.8], [-7.03, 1.99, 30.71], [-5.13, 0.59, 30.87], [-1.17, 1.99, 40.98], [-3.15, 0.61, 41.15], [-3.15, 1.99, 38.97], [-1.17, 0.61, 39.01], [-1.17, 1.99, 36.96], [-3.15, 0.61, 36.95], [-3.15, 1.99, 34.9], [-1.16, 0.62, 34.92], [-1.16, 1.99, 32.88], [-3.15, 0.62, 32.86], [-3.15, 1.97, 30.7], [-1.16, 0.59, 30.86]], "relaxed_positions_A": [[-4.76, 0.92, 6.85], [-6.35, 1.83, 8.41], [-4.76, 0.92, 9.96], [-6.35, 1.83, 13.01], [-4.76, 0.92, 14.57], [-6.35, 1.83, 16.12], [-4.76, 0.92, 19.21], [-6.35, 1.83, 20.77], [-4.76, 0.92, 22.32], [-6.33, 1.81, 25.33], [-4.77, 0.92, 26.92], [-6.42, 1.85, 28.49], [-1.59, 0.92, 6.85], [-3.18, 1.83, 8.41], [-1.59, 0.92, 9.96], [-3.17, 1.83, 13.01], [-1.59, 0.92, 14.57], [-3.17, 1.83, 16.12], [-1.59, 0.92, 19.21], [-3.17, 1.83, 20.77], [-1.59, 0.92, 22.32], [-3.17, 1.81, 25.36], [-1.57, 0.92, 26.92], [-3.16, 1.85, 28.52], [-3.18, 3.67, 6.85], [-4.76, -0.92, 8.41], [-3.18, 3.67, 9.96], [-4.76, -0.92, 13.01], [-3.17, 3.67, 14.57], [-4.76, -0.92, 16.12], [-3.17, 3.67, 19.21], [-4.76, -0.92, 20.77], [-3.17, 3.67, 22.32], [-4.75, -0.91, 25.34], [-3.17, 3.64, 26.88], [-4.75, -0.96, 28.44], [-6.35, -1.83, 6.85], [-0.0, 1.83, 8.41], [-6.35, -1.83, 9.96], [0.0, 1.83, 13.01], [-6.35, -1.83, 14.57], [0.0, 1.83, 16.12], [-6.35, -1.83, 19.21], [0.0, 1.83, 20.77], [-6.35, -1.83, 22.32], [-7.94, -0.94, 25.33], [-6.35, -1.85, 26.86], [-7.85, -0.9, 28.49], [-0.0, 3.67, 6.85], [-1.59, 4.58, 8.41], [-0.0, 3.67, 9.96], [-1.59, 4.58, 13.01], [0.0, 3.67, 14.57], [-1.59, 4.58, 16.12], [0.0, 3.67, 19.21], [-1.59, 4.58, 20.77], [0.0, 3.67, 22.32], [-1.59, 4.59, 25.34], [-7.92, 0.9, 26.87], [-1.58, 4.54, 28.44], [-5.14, -0.75, 41.05], [-7.12, -2.13, 41.22], [-7.12, -0.75, 39.04], [-5.14, 3.37, 39.08], [-5.14, -0.75, 37.03], [-7.12, -2.13, 37.02], [-7.1, -0.75, 34.92], [-5.14, 3.36, 34.97], [-5.13, -0.76, 32.97], [-7.12, -2.13, 32.81], [-7.24, -0.75, 30.69], [-5.12, 3.42, 30.85], [-1.17, 4.75, 41.05], [-3.15, 3.37, 41.22], [-3.15, -0.75, 39.04], [-1.17, 3.37, 39.08], [-1.17, 4.75, 37.03], [-3.15, 3.37, 37.02], [-3.15, -0.75, 34.99], [-1.16, 3.36, 34.97], [-1.18, 4.74, 32.97], [-3.15, 3.35, 32.91], [-3.15, -0.73, 31.03], [-1.19, 3.42, 30.86], [-5.14, 2.0, 41.05], [-7.12, 0.62, 41.22], [-7.12, 2.0, 39.04], [-5.14, 0.62, 39.08], [-5.14, 2.0, 37.03], [-7.12, 0.62, 37.02], [-7.15, 2.0, 34.92], [-5.14, 0.63, 34.97], [-5.15, 2.0, 32.9], [-7.12, 0.62, 32.81], [-7.0, 1.99, 30.69], [-5.13, 0.58, 30.9], [-1.17, 2.0, 41.05], [-3.15, 0.62, 41.22], [-3.15, 2.0, 39.04], [-1.17, 0.62, 39.08], [-1.17, 2.0, 37.03], [-3.15, 0.62, 37.02], [-3.15, 2.0, 34.98], [-1.16, 0.63, 34.97], [-1.15, 2.0, 32.9], [-3.15, 0.64, 32.93], [-3.15, 1.97, 30.74], [-1.17, 0.58, 30.9]], "largest_force_eV_per_A": 0.019}, "run_times": ["structure search with the learned potential PET-MAD and D3 (108 atoms): 75 s on 16 vCPUs (AMD EPYC).", "r²SCAN+rVV10 potentials and edges of a bulk crystal in our DFT code (6 atoms): 5 s on 16 vCPUs (Intel Xeon).", "HSE06 band edges of a bulk crystal in our DFT code (6 atoms): 6 s on 16 vCPUs (AMD EPYC).", "r²SCAN+rVV10 relaxation of a slab in our DFT code, 3 runs (48 to 108 atoms): 33 to 273 s each on 16 vCPUs (Intel Xeon).", "r²SCAN+rVV10 single point of a slab in our DFT code, 3 runs (48 to 108 atoms): 53 to 344 s each on 16 vCPUs (Intel Xeon)."]}